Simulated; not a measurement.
{"series": "Pairs of P on a site of Si with a defect on a site of Si in zircon-type ZrSiO4, at the charge -2", "what_changes": "the partner", "about": "These values are gathered from the members' own records, and the series may have further members that aren't given here. A pair of members is compared in the methods that have both. The methods disagree on it if two put it in opposite orders, each by more than any stated margin, and it's otherwise too close to tell if one is within that margin. Signs are counted likewise. A percentage is null where the mean size is within the margin. Agreement between methods doesn't show that they're right.", "quantities": [{"quantity": "the relaxation volume with the Fermi level tied to the valence band's edge, in Å³", "methods_and_checks": ["Plane-wave PAW DFT, from supercells' stresses, with each method on its own lattice. Against measurements, and as a share of their mean size, HSE06 missed the volumes of 12 dopants in Si, Ge, GaAs and diamond by 20% on average, the pressure shifts of 16 levels in Si, Ge, GaAs and InP by 19%, and the traceless dipoles of 6 defects in Si and diamond by 26%, with every clear sign right. Most of those levels' shifts are largely the band's own. No other host was checked, and so no oxide or nitride."], "members": [{"member": "Al on a site of Si", "note": "In the search this pair lay above its separated parts at every Fermi level, so it isn't bound, and would last only while they can't move.", "HSE06": 11.3, "DD-r²SCAN": 10.7, "r²SCAN": 11.0, "HSEsol": 10.4}, {"member": "P on a site of Si", "note": "In the search this pair lay above its separated parts at every Fermi level, so it isn't bound, and would last only while they can't move.", "HSE06": 11.0, "DD-r²SCAN": 10.2, "r²SCAN": 10.6}], "agreement": {"margin": 0.7, "all methods": {"on_each_member's_sign": {"agree": 2, "disagree": 0}, "on_each_pair's_order": {"agree": 0, "disagree": 0, "too_close_to_tell": 1}}, "DD-r²SCAN against HSE06": {"on_each_member's_sign": {"agree": 2, "disagree": 0}, "on_each_pair's_order": {"agree": 0, "disagree": 0, "too_close_to_tell": 1}, "mean_difference": -0.7, "mean_absolute_difference_as_percent_of_the_mean_size": 6.3, "mean_absolute_difference_in_changes_between_members_as_percent_of_their_mean_size": null}, "r²SCAN against HSE06": {"on_each_member's_sign": {"agree": 2, "disagree": 0}, "on_each_pair's_order": {"agree": 0, "disagree": 0, "too_close_to_tell": 1}, "mean_difference": -0.35, "mean_absolute_difference_as_percent_of_the_mean_size": 3.1, "mean_absolute_difference_in_changes_between_members_as_percent_of_their_mean_size": null}}}]}